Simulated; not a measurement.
{"formula": "KEr(NH2)4", "space_group": "C2/c", "property": "orbital make-up of the electronic states", "method": {"name": "r²SCAN, with Löwdin's projections of the states", "program": "our DFT code", "known_error": "In our tests on 61 crystals, our DFT code and VASP agreed within 0.05 eV on a centre and 1 point on a share nine times in ten, but another choice of orbitals often changes a share by 10 to 60% of itself, and typically moves a centre by 0.1 eV, or by 0.3 for an early metal's d and 0.7 for a metal's p."}, "notes": ["Our DFT code projects the states on free atoms' orbitals, made orthogonal by Löwdin's method, and our own script averages over energy, so counts and shares are approximate.", "A shell's centre is the mean energy of the middle 80% of its filled states, over all its element's atoms, and its marks are the means around their 10% and 90% points. Its count includes its share of the bonds, so a formally empty shell has one too.", "What a shell has below the lowest energy that is counted, as in the 2s bands of N, O and F, is left out, so its count can be short.", "Energies are from the valence-band top, and states are counted down to −12 eV, or −17 for K 3p. A shell may have gaps between its marks, so its centre is a mean and needn't be a level. Weight in a distant band can pull a mark far out, and the centre too.", "The shares of the highest filled and the lowest empty state are means over any states that are degenerate with them. Those within 0.3 eV can differ, since a flatter band nearby can outweigh that state.", "The d shell of Er is wide enough to take in part of the neighbours' states, so its weight in the filled states can be too high.", "The remaining notes are on the crystal's structure and ground state.", "Er is calculated as trivalent, with its 4f electrons held in the core, so their moment and levels are left out. Its PAW file is pslibrary's, regenerated with an added f projector that was set by agreement with VASP.", "The gap in r²SCAN is usually too narrow, but the 4f levels that are left out, above all Pr's and Tb's, can really lie inside a wide gap, and make the real one narrower still."], "caution": "Some of these results are doubtful; see the notes after them.", "values": {"filled_shells": {"K 3p": {"electrons_per_atom": 6.0, "centre_eV": -12.51, "lower_mark_eV": -12.6, "upper_mark_eV": -12.4}, "Er 5d": {"electrons_per_atom": 1.2, "centre_eV": -2.26, "lower_mark_eV": -4.8, "upper_mark_eV": -0.4}, "N 2p": {"electrons_per_atom": 4.4, "centre_eV": -2.67, "lower_mark_eV": -6.0, "upper_mark_eV": -0.2}, "H 1s": {"electrons_per_atom": 0.4, "centre_eV": -5.56, "lower_mark_eV": -6.4, "upper_mark_eV": -2.9}}, "shares_within_0.3_eV_of_the_valence_band_top_percent": {"N 2p": 92, "Er 5d": 4, "the rest": 4}, "shares_within_0.3_eV_of_the_conduction_band_bottom_percent": {"H 1s": 20, "N 2p": 8, "the rest": 72}, "shares_of_the_highest_filled_state_percent": {"N 2p": 94, "Er 5d": 3, "the rest": 3}, "shares_of_the_lowest_empty_state_percent": {"H 1s": 19, "N 2p": 5, "the rest": 76}}, "structure": {"cell": {"a": 7.183, "b": 16.467, "c": 5.868, "beta": 119.99}, "sites": [["K", "4e", 0, 0.1941, 0.25], ["Er", "4e", 0, 0.4345, 0.25], ["N", "8f", 0.2094, 0.336, 0.202], ["N", "8f", 0.212, 0.455, 0.7084], ["H", "8f", 0.1367, 0.0216, 0.2079], ["H", "8f", 0.1427, 0.1468, 0.7639], ["H", "8f", 0.1465, 0.3066, 0.0257], ["H", "8f", 0.214, 0.4164, 0.8457]], "relaxed_in": "r²SCAN", "starting_structure": "a guess, made by putting other elements into another crystal's structure, and relaxing or resizing it with learned potentials"}, "ground_state": {"method": "r²SCAN", "program": "our DFT code", "energy_above_hull_meV_per_atom": 0, "magnetic_order_without_4f_moments": "none"}, "notes_on_the_results": {"notes": ["The highest energy at which K 3p holds most of the states is −12.34 eV, and the next band begins 5.70 eV above that.", "The rest of the states lies in shells that aren't named, such as most elements' outer s, or in no orbital, as between the atoms. At the conduction-band bottom it is so large that the named shells are a poor description. Most metals' empty p shells aren't projected on, so their neighbours' counts and shares take in part of that weight."]}, "run_times": {"this_property": ["Our DFT code, r²SCAN single point with density of states (28 atoms, 5×5×5 k-mesh, 11×11×11 k-mesh for the density of states): 76 s on 16 vCPUs (Intel Xeon)."]}}